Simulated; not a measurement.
{"formula": "Ca4AcO(BO3)3", "space_group": "Cm", "property": "effective masses", "method": {"name": "r²SCAN without spin–orbit coupling or phonons, as the bare bands' conductivity masses, averaged over each edge's carriers at 300 K", "program": "The DFT code and BoltzTraP2 26.3.1", "known_error": "In our tests against HSE06 with spin–orbit coupling, r²SCAN's mean masses were 8% off for the electrons of 12 semiconductors and 13% off for the holes of nine, which were mostly too light."}, "notes": ["A carrier's mass is the harmonic mean over directions.", "The distance to the next band is the least at one k-point, among the states within 0.1 eV of the edge.", "The remaining notes are on the crystal's structure and ground state.", "The gap in r²SCAN is typically 20 to 30% too narrow, by our tests."], "structure": {"cell": {"a": 8.229, "b": 16.082, "c": 3.671, "beta": 101.29}, "sites": [["Ca", "4b", 0, 0.1152, 0], ["Ca", "4b", 0.1326, 0.3196, 0.3424], ["Ac", "2a", 0.3515, 0, 0.6611], ["B", "2a", 0.7469, 0, 0.3784], ["B", "4b", 0.3139, 0.1973, 0.7586], ["O", "2a", 0.1624, 0, 0.0748], ["O", "2a", 0.5757, 0, 0.2784], ["O", "4b", 0.165, 0.1679, 0.5586], ["O", "4b", 0.3176, 0.2722, 0.9404], ["O", "4b", 0.3299, 0.4251, 0.4276], ["O", "4b", 0.4582, 0.152, 0.7697]], "relaxed_in": "r²SCAN", "starting_structure": "a guess, made by putting other elements into another crystal's structure, and relaxing or resizing it with learned potentials"}, "values": {"electron_mass_mₑ": 0.58, "electron_masses_by_direction_mₑ": {"at 4° from c": 0.45, "along b": 0.56, "at 4° from the normal to the bc plane": 0.89}, "electron_density_of_states_mass_mₑ": 0.58, "effective_density_of_conduction_states_at_300_K_per_cm3": 1.1e+19, "conduction_bottom_at": "Γ", "distance_to_the_next_conduction_band_eV": 0.63, "hole_mass_mₑ": 2.2, "hole_masses_by_direction_mₑ": {"at 13° from [101]": 1.6, "along b": 1.8, "at 27° from c": 4.9}, "hole_density_of_states_mass_mₑ": 2.3, "effective_density_of_valence_states_at_300_K_per_cm3": 8.6e+19, "valence_top_at": "Γ", "distance_to_the_next_valence_band_eV": 0.29}, "ground_state": {"method": "r²SCAN", "program": "dft", "energy_above_hull_meV_per_atom": 22, "magnetic_order": "none"}, "run_times": {"this_property": ["r²SCAN single point with band energies, 5 runs (18 atoms, 40 k-points): from 24 s (bands at 320 k-points) to 74 s (bands at 281 k-points) on 16 vCPUs, summing to 2.9 min.", "BoltzTraP2, band interpolation and Boltzmann transport (18 atoms, 5 bands, 490 irreducible k-points): 6 s on 4 vCPUs (AMD EPYC).", "Together these used 47 vCPU-minutes."]}}